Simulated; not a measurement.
{"series": "Adsorption of the radicals CH3, NH2, OH and F on Ir(111), with a quarter layer of O in fcc hollows (2×2)", "what_changes": "the element", "about": "These values are gathered from the members' own records, and the series may have further members that aren't given here. A pair of members is compared in the methods that have both. The methods disagree on it if two put it in opposite orders, each by more than any stated margin, and it's otherwise too close to tell if one is within that margin. Signs are counted likewise. A percentage is null where the mean size is within the margin. Agreement between methods doesn't show that they're right.", "quantities": [{"quantity": "adsorption energy, in eV", "methods_and_checks": ["Plane-wave PAW DFT, with one adsorbate in a periodic slab's cell. A learned potential proposed the poses, r²SCAN+rVV10 relaxed the best, and the other functionals took its lowest structure, which they relaxed again on metals and left as it was elsewhere, so another form may be lower in them. Each value is for the lowest structure found in which the adsorbate stays whole, counted from the clean slab and the free adsorbate, and is negative for binding. A member that reacted in every start, or in effect in its lowest structure, is missing. Reactions weren't searched for and no barrier was calculated, so a member with no remark on a lower product may be only metastable too. Members can also differ in their cell, as each one's coverage shows, and unlike surfaces in their slab's thickness and in how fully they're ended."], "members": [{"member": "CH3", "note": "1.0 per nm²; C bonded to the surface's Ir at 2.10 Å; its class is unchecked against measurements", "r²SCAN+rVV10": -2.27, "rev-vdW-DF2": -2.33, "vdW-DF2": -1.87, "RPBE": -1.72}, {"member": "NH2", "note": "1.0 per nm²; N bonded to the surface's Ir at 2.05 Å; its class is unchecked against measurements", "r²SCAN+rVV10": -2.77, "rev-vdW-DF2": -2.82, "vdW-DF2": -2.19, "RPBE": -2.11}, {"member": "OH", "note": "1.0 per nm²; O bonded to the surface's Ir at 1.95 Å; its class is unchecked against measurements", "r²SCAN+rVV10": -2.81, "rev-vdW-DF2": -2.91, "vdW-DF2": -2.53, "RPBE": -2.37}, {"member": "F", "note": "1.0 per nm²; F bonded to the surface's Ir at 1.94 Å; its class is unchecked against measurements", "r²SCAN+rVV10": -3.64, "rev-vdW-DF2": -3.76, "vdW-DF2": -3.51, "RPBE": -3.29}], "agreement": {"margin": 0.05, "all methods": {"on_each_member's_sign": {"agree": 4, "disagree": 0}, "on_each_pair's_order": {"agree": 5, "disagree": 0, "too_close_to_tell": 1}}, "rev-vdW-DF2 against r²SCAN+rVV10": {"on_each_member's_sign": {"agree": 4, "disagree": 0}, "on_each_pair's_order": {"agree": 5, "disagree": 0, "too_close_to_tell": 1}, "mean_difference": -0.0825, "mean_absolute_difference_as_percent_of_the_mean_size": 2.9, "mean_absolute_difference_in_changes_between_members_as_percent_of_their_mean_size": 6.0}, "vdW-DF2 against r²SCAN+rVV10": {"on_each_member's_sign": {"agree": 4, "disagree": 0}, "on_each_pair's_order": {"agree": 5, "disagree": 0, "too_close_to_tell": 1}, "mean_difference": 0.348, "mean_absolute_difference_as_percent_of_the_mean_size": 12.1, "mean_absolute_difference_in_changes_between_members_as_percent_of_their_mean_size": 35.4}, "RPBE against r²SCAN+rVV10": {"on_each_member's_sign": {"agree": 4, "disagree": 0}, "on_each_pair's_order": {"agree": 5, "disagree": 0, "too_close_to_tell": 1}, "mean_difference": 0.5, "mean_absolute_difference_as_percent_of_the_mean_size": 17.4, "mean_absolute_difference_in_changes_between_members_as_percent_of_their_mean_size": 25.1}}}]}